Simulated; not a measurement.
{"formula": "Ti3Ru4Ga", "space_group": "R-3m", "property": "plasma frequency and Fermi velocity", "method": {"name": "r²SCAN", "program": "The DFT code and BoltzTraP2 26.3.1", "known_error": "In our tests on 28 metals, its plasma frequencies missed the measured ones by 13% in the median and were mostly too high, most of all in the magnets Fe and FeSn, at 1.7 and 2.6 times the measured."}, "notes": ["BoltzTraP2 interpolated the bands from 213 irreducible k-points. The sums over the Fermi surface are at 300 K, without spin–orbit coupling. The plasma frequency is Drude's, unscreened. All electrons are taken to have one mean free path λ, which isn't calculated. Correlations that make electrons heavier are left out."], "caution": "The crystal's structure or ground state is in some doubt; see the notes after the results.", "structure": {"cell": {"a": 4.318, "c": 21.015}, "sites": [["Ti", "3a", 0, 0, 0], ["Ti", "6c", 0, 0, 0.2461], ["Ru", "6c", 0, 0, 0.1225], ["Ru", "6c", 0, 0, 0.3743], ["Ga", "3b", 0, 0, 0.5]], "relaxed_in": "r²SCAN", "starting_structure": "a guess, made by putting other elements into another crystal's structure, and relaxing or resizing it with learned potentials"}, "values": {"plasma_frequency_eV": 3.78, "rms_fermi_velocity_1e5_m_per_s": 3.71, "resistivity_times_mean_free_path_1e-16_ohm_m2": 14.5, "lowest_plasma_frequency_eV": 3.72, "highest_plasma_frequency_eV": 3.88, "resistivity_times_mean_free_path_along_best_axis_1e-16_ohm_m2": 13.4, "resistivity_times_mean_free_path_along_worst_axis_1e-16_ohm_m2": 15.1}, "ground_state": {"method": "r²SCAN", "program": "dft", "energy_above_hull_meV_per_atom": 0, "magnetic_order": "none"}, "notes_on_the_results": {"notes": ["The plasma frequency is 3.72 eV in the ab plane and 3.88 along c, with a root mean square of 3.78. On their own k-mesh, these sums have 0.56 states per eV and atom at the Fermi level.", "The resistivity times λ is 15.1 × 10⁻¹⁶ Ω m² in the ab plane and 13.4 along c, with a harmonic mean of 14.5.", "The remaining notes are on the crystal's structure and ground state.", "Learned potentials relaxed some other structures of this formula and put them higher, and DFT didn't calculate them, so one may still be lower."]}, "run_times": {"this_property": ["r²SCAN single point with band energies (8 atoms, 500 k-points, bands at 98 k-points): 14 s on 4 vCPUs (AMD EPYC).", "r²SCAN single point with band energies, 2 runs (8 atoms, 500 k-points): 12 s (bands at 213 k-points) and 14 s (bands at 320 k-points) on 16 vCPUs (AMD EPYC).", "BoltzTraP2, band interpolation and Boltzmann transport, 2 runs (8 atoms, 3 bands): 7 s (98 irreducible k-points) and 7 s (213 irreducible k-points) on 4 vCPUs (AMD EPYC).", "Together these used 8.8 vCPU-minutes."]}}